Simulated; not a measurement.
{"formula": "Li3AcP2", "space_group": "P-3m1", "property": "band gap", "method": {"name": "HSE06, without phonons or spin–orbit coupling, but for the values that name the coupling", "program": "dft", "known_error": "In our tests on 150 semiconductors to which it gave 1 to 4 eV, HSE06 missed the measured gap by 0.3 eV on average, and was up to about 1 eV too narrow in ionic ones."}, "notes": ["HSE06's band edges were sought on its k-mesh, at points where the ground state's bands lie at or near their edges, and where its own levels pointed to a narrower gap. So a place that symmetry doesn't fix is usually taken from those bands, and is only rough.", "The change that spin–orbit coupling makes to the gap is from HSE06 made self-consistent with it.", "Coordinates of k are in the reciprocal axes of the conventional cell."], "values": {"band_gap_eV": 1.26, "gap_type": "indirect", "valence_top_at": "near k = (0.06, 0.06, 0)", "conduction_bottom_at": "L", "least_direct_gap_eV": 1.56, "least_direct_gap_at": "L", "band_gap_with_spin_orbit_eV": 1.24, "least_direct_gap_with_spin_orbit_eV": 1.46}, "structure": {"cell": {"a": 4.318, "c": 7.097}, "sites": [["Li", "1a", 0, 0, 0], ["Li", "2d", "1/3", "2/3", 0.1315], ["Ac", "1b", 0, 0, 0.5], ["P", "2d", "1/3", "2/3", 0.7691]], "relaxed_in": "r²SCAN", "starting_structure": "a guess, made by putting other elements into another crystal's structure, and relaxing or resizing it with learned potentials"}, "ground_state": {"method": "r²SCAN", "program": "dft", "energy_above_hull_meV_per_atom": 0, "band_gap_eV": 1.05, "band_gap_with_spin_orbit_eV": 1.03, "magnetic_order": "none"}, "run_times": {"this_property": ["HSE06 single point with band energies, 2 runs (6 atoms): 5 s (36 k-points, bands at 2 k-points) and 19 s (196 k-points, bands at 3 k-points) on 16 vCPUs.", "HSE06+SOC single point with band energies (6 atoms, 36 k-points, bands at 2 k-points): 3.0 min on 16 vCPUs (Intel Xeon).", "Together these used 54 vCPU-minutes."]}}